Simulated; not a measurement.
{"material": "Pm-3m LaAlO₃(110) on Fm-3m SrO(100)", "family": "junctions of semiconductors and insulators", "design": {"substrate": "SrO", "film": "LaAlO3 Pm-3m", "fit": 1}, "method": "One abrupt interface between two stoichiometric slabs in vacuum, at 0 K, with the film strained to the substrate. Indices are on the axes of each space group's standard setting. Each crystal was relaxed beforehand in r²SCAN+rVV10 in VASP. The learned potential PET-MAD ranked its faces and endings, and with D3 chose the arrangement, and but for magnetic metals and some other magnets set the film's thinning and inner displacements and each slab's far face, which DFT holds as they are. r²SCAN+rVV10 in our DFT code (PAW, 480 eV, dipole correction) relaxed up to 6 Å on each side of the interface, and the same atoms of each slab alone, for up to three pairs of endings. The values are those of the pair with the highest work of separation less the cost of its two cuts, which is the potential's less what the bare slabs gain in DFT. Band edges are those of the unstrained bulk crystals in HSE06, plus any spin–orbit shift from r²SCAN in VASP, lined up by the atoms' potentials in each slab's middle, and followed to the interface along any field there.", "check_against_measurements": {"summary": "The valence offsets were compared with published measurements on 103 pairs, whatever face was measured, and the conduction offsets on 40, many of them derived from measured gaps. They were 0.91 and 0.93 eV off (root mean square). Half of the valence offsets were within 0.38 eV, but 19 missed by over 1 eV, and the worst by 3.9 eV. Sorted afterwards, those with a face that is said to be made neutral by a partly filled plane, or with a warning of a field, did no better than predicting no change, and those with a gap of over 6 eV were about 1.2 eV off. The work and the dipole are unchecked. About a fifth of the library was added after this comparison: most of its magnets, ordered alloys and semimetals, every crystal of over 24 atoms, and those with Pr, Nd or a noble gas.", "properties": {"valence offset": {"bar": "missed, with a mean error in a change of 0.92 eV, against a bar of 0.35 and 1.76 for predicting no change", "least_change_taken_as_resolved": "0.95 eV"}, "conduction offset": {"bar": "missed, with a mean error in a change of 0.70 eV, against a bar of 0.35 and 1.42 for predicting no change", "least_change_taken_as_resolved": "0.95 eV"}}}, "known_limit": "Our DFT code often warns that a k-mesh, which is shifted off Γ, lacks the crystal's symmetry. For 107 bulk crystals with that warning, the HSE06 gaps were within 0.1 eV of VASP's. Its effect on the slabs is untested.", "warnings": ["Nothing tests how far the two crystals would react in time, or whether this interface could be grown. Other faces, endings or oxygen contents can give very different values."], "caution": "Some of these results are doubtful; see the notes after them.", "substrate": {"formula": "SrO", "space_group": "Fm-3m", "lattice_lengths_A": [5.149, 5.149, 5.149], "face": "(100)", "cells_in_the_ending": 1, "outer_planes_before_relaxing": "SrO, SrO at 2.6 Å", "on_the_relaxed_bare_face": "each element's outermost atom lies at a depth of 0.0 Å for Sr and 0.1 Å for O", "hse06_gap_eV": 4.77, "r2scan_rvv10_gap_without_spin_orbit_coupling_eV": 3.75, "spin_orbit_coupling_included": true, "bare_ionisation_energy_eV": 4.81, "bare_electron_affinity_eV": 0.04}, "film": {"formula": "LaAlO3", "space_group": "Pm-3m", "lattice_lengths_A": [3.775, 3.775, 3.775], "face": "(110)", "cells_in_the_ending": 1, "outer_planes_before_relaxing": "O, LaAlO at 1.3 Å, O₂ at 2.7 Å (the cut goes through a plane of O₂, and leaves it partly filled, with O)", "on_the_relaxed_bare_face": "each element's outermost atom lies at a depth of 0.0 Å for O, 1.0 Å for La and 1.0 Å for Al", "note": "The lattice lengths are the unstrained crystal's, and the bare levels the strained film's.", "hse06_gap_eV": 4.87, "r2scan_rvv10_gap_without_spin_orbit_coupling_eV": 4.0, "spin_orbit_coupling_included": true, "bare_ionisation_energy_eV": 7.57, "bare_electron_affinity_eV": 2.7}, "fit": "2 cells of LaAlO₃(110) on 3 of SrO(100), with [001] along [011], in 39.8 Å² and 112 atoms; the film is strained by +2.3% and −3.5% in the plane and +0.9% along its normal", "values": {"valence_offset_eV": -0.74, "conduction_offset_eV": -0.65, "work_of_separation_J_per_m2": 0.83, "shortest_distance_across_A": 2.37, "interface_dipole_eV": 2.02, "alignment": "staggered (type II), with the lower conduction edge in LaAlO₃ and the higher valence edge in SrO"}, "standard_errors": {}, "definitions": {"valence_offset_eV": "The film's valence edge less the substrate's.", "conduction_offset_eV": "The film's conduction edge less the substrate's.", "work_of_separation_J_per_m2": "The energy to part the interface into two relaxed slabs, with the film still strained.", "shortest_distance_across_A": "The shortest distance between an atom of the substrate and one of the film.", "interface_dipole_eV": "How far joining raises the film's levels against the substrate's, from where a common vacuum level puts them."}, "search": ["the learned potential PET-MAD, with D3's dispersion, relaxed 32 placings, and has a work of separation of 0.94 J/m² for this one", "SrO ends, before relaxing and in one cell of its face, in SrO, SrO at 2.6 Å", "LaAlO₃ ends, before relaxing and in one cell of its face, in O, LaAlO at 1.3 Å, O₂ at 2.7 Å (the cut goes through a plane of O₂, and leaves it partly filled, with O)"], "other_endings": [], "bonding": "shortest distance across 2.37 Å (La–O, the film's atom first); contacts within 1.17 times their covalent radii and 0.7 Å of both atoms' shortest: La–O 2.5 per nm² at 2.37 Å, O–Sr 5.0 per nm² at 2.38–2.69 Å, Al–Sr 2.5 per nm² at 3.43 Å", "structure": {"cell_A": [[3.641, 0.0, 0.0], [0.0, 10.922, 0.0], [0.0, 0.0, 50.4]], "symbols": "Sr O Sr O Sr O Sr O Sr O Sr O Sr O Sr O Sr O Sr O Sr O Sr O Sr O Sr O Sr O Sr O Sr O Sr O Sr O Sr O Sr O O La Al O O O La Al O O O La Al O O O La Al O O O La Al O O O La Al O O O La Al O O O La Al O O O La Al O O O La Al O O O La Al O O O La Al O O O La Al O O O La Al O O", "substrate_atoms": 42, "positions_from_the_learned_potential_A": [[3.64, 0.0, 7.18], [1.82, 1.82, 7.25], [1.82, 1.82, 9.73], [3.64, 0.0, 9.73], [0.0, 0.0, 12.31], [1.82, 1.82, 12.31], [1.82, 1.82, 14.88], [0.0, 0.0, 14.88], [0.0, 0.0, 17.46], [1.82, 1.82, 17.46], [1.82, 1.84, 20.03], [0.0, 10.86, 20.07], [3.64, 0.14, 22.65], [1.82, 1.87, 22.49], [3.64, 3.64, 7.18], [1.82, 5.46, 7.25], [1.82, 5.46, 9.73], [3.64, 3.64, 9.73], [-0.0, 3.64, 12.31], [1.82, 5.46, 12.31], [1.82, 5.46, 14.88], [-0.0, 3.64, 14.88], [-0.0, 3.64, 17.46], [1.82, 5.46, 17.46], [1.82, 5.46, 20.0], [0.0, 3.63, 19.97], [0.0, 3.71, 22.6], [1.82, 5.46, 22.35], [3.64, 7.28, 7.18], [1.82, 9.1, 7.25], [1.82, 9.1, 9.73], [3.64, 7.28, 9.73], [-0.0, 7.28, 12.31], [1.82, 9.1, 12.31], [1.82, 9.1, 14.88], [-0.0, 7.28, 14.88], [-0.0, 7.28, 17.46], [1.82, 9.1, 17.46], [1.82, 9.08, 20.07], [0.0, 7.35, 20.08], [0.0, 7.08, 22.72], [1.83, 8.98, 23.15], [0.0, 4.93, 43.22], [1.82, 3.94, 42.23], [0.01, 6.46, 42.19], [1.83, 6.85, 42.42], [0.01, 8.03, 40.94], [0.01, 5.4, 40.71], [1.82, 6.72, 39.48], [0.01, 3.95, 39.5], [1.83, 3.92, 39.51], [0.01, 5.27, 38.11], [0.01, 8.02, 38.18], [1.83, 9.41, 36.81], [0.0, 6.68, 36.81], [1.83, 6.68, 36.81], [0.0, 8.05, 35.46], [0.0, 5.32, 35.46], [1.83, 6.68, 34.12], [0.0, 9.41, 34.12], [1.83, 9.41, 34.12], [0.0, 5.32, 32.77], [0.0, 8.05, 32.77], [1.83, 9.41, 31.42], [0.0, 6.68, 31.42], [1.83, 6.68, 31.42], [0.01, 7.99, 30.01], [0.01, 5.28, 30.12], [1.82, 6.76, 28.77], [0.01, 9.41, 28.64], [1.83, 9.34, 28.75], [0.01, 5.39, 27.5], [0.01, 8.06, 27.15], [1.82, 9.32, 25.52], [0.0, 6.46, 26.07], [1.82, 6.77, 25.73], [0.0, 4.91, 24.95], [0.0, 10.39, 43.22], [1.82, 9.4, 42.23], [0.01, 1.0, 42.19], [1.83, 1.39, 42.42], [0.01, 2.57, 40.94], [0.01, 10.86, 40.71], [1.82, 1.26, 39.48], [0.01, 9.41, 39.5], [1.83, 9.38, 39.51], [0.01, 10.73, 38.11], [0.01, 2.56, 38.18], [1.83, 3.95, 36.81], [0.0, 1.22, 36.81], [1.83, 1.22, 36.81], [0.0, 2.59, 35.46], [0.0, 10.78, 35.46], [1.83, 1.22, 34.12], [0.0, 3.95, 34.12], [1.83, 3.95, 34.12], [0.0, 10.78, 32.77], [0.0, 2.59, 32.77], [1.83, 3.95, 31.42], [0.0, 1.22, 31.42], [1.83, 1.22, 31.42], [0.01, 2.57, 30.06], [0.01, 10.73, 30.13], [1.82, 1.2, 28.79], [0.01, 3.95, 28.77], [1.83, 3.94, 28.73], [0.01, 10.9, 27.56], [0.01, 2.63, 27.33], [1.82, 3.94, 26.12], [0.01, 1.08, 26.17], [1.83, 1.46, 25.94], [0.0, 10.64, 24.98]], "relaxed_positions_A": [[3.64, 0.0, 7.18], [1.82, 1.82, 7.25], [1.82, 1.82, 9.73], [3.64, 0.0, 9.73], [0.0, 0.0, 12.31], [1.82, 1.82, 12.31], [1.82, 1.82, 14.88], [0.0, 0.0, 14.88], [0.0, 0.0, 17.46], [1.82, 1.82, 17.46], [1.82, 1.84, 20.03], [0.0, 10.85, 20.07], [3.64, 0.12, 22.65], [1.82, 1.86, 22.48], [3.64, 3.64, 7.18], [1.82, 5.46, 7.25], [1.82, 5.46, 9.73], [3.64, 3.64, 9.73], [0.0, 3.64, 12.31], [1.82, 5.46, 12.31], [1.82, 5.46, 14.88], [0.0, 3.64, 14.88], [0.0, 3.64, 17.46], [1.82, 5.46, 17.46], [1.82, 5.45, 19.98], [0.0, 3.63, 19.98], [0.0, 3.7, 22.58], [1.82, 5.45, 22.34], [3.64, 7.28, 7.18], [1.82, 9.1, 7.25], [1.82, 9.1, 9.73], [3.64, 7.28, 9.73], [0.0, 7.28, 12.31], [1.82, 9.1, 12.31], [1.82, 9.1, 14.88], [0.0, 7.28, 14.88], [0.0, 7.28, 17.46], [1.82, 9.1, 17.46], [1.82, 9.08, 20.05], [0.0, 7.34, 20.09], [0.0, 7.06, 22.71], [1.82, 8.97, 23.2], [0.0, 4.95, 43.26], [1.82, 3.96, 42.27], [0.01, 6.48, 42.22], [1.83, 6.87, 42.45], [0.01, 8.05, 40.98], [0.01, 5.42, 40.75], [1.82, 6.74, 39.52], [0.01, 3.97, 39.54], [1.83, 3.94, 39.55], [0.01, 5.29, 38.14], [0.01, 8.04, 38.22], [1.82, 9.43, 36.85], [0.0, 6.7, 36.85], [1.82, 6.7, 36.85], [0.0, 8.06, 35.5], [0.0, 5.33, 35.5], [1.82, 6.7, 34.15], [0.0, 9.43, 34.15], [1.82, 9.43, 34.15], [0.0, 5.33, 32.8], [0.0, 8.06, 32.8], [1.82, 9.43, 31.46], [0.0, 6.7, 31.46], [1.82, 6.7, 31.46], [0.0, 8.0, 30.04], [0.0, 5.3, 30.15], [1.82, 6.77, 28.79], [0.0, 9.42, 28.66], [1.82, 9.36, 28.77], [0.0, 5.41, 27.53], [0.0, 8.07, 27.17], [1.82, 9.34, 25.54], [0.0, 6.47, 26.09], [1.82, 6.79, 25.76], [0.0, 4.93, 24.97], [0.0, 10.41, 43.26], [1.82, 9.42, 42.27], [0.01, 1.02, 42.22], [1.83, 1.41, 42.45], [0.01, 2.59, 40.98], [0.01, 10.88, 40.75], [1.82, 1.27, 39.52], [0.01, 9.43, 39.54], [1.83, 9.4, 39.55], [0.01, 10.75, 38.14], [0.01, 2.58, 38.22], [1.82, 3.97, 36.85], [0.0, 1.24, 36.85], [1.82, 1.24, 36.85], [0.0, 2.6, 35.5], [0.0, 10.8, 35.5], [1.82, 1.24, 34.15], [0.0, 3.97, 34.15], [1.82, 3.97, 34.15], [0.0, 10.8, 32.8], [0.0, 2.6, 32.8], [1.82, 3.97, 31.46], [0.0, 1.24, 31.46], [1.82, 1.24, 31.46], [0.0, 2.58, 30.1], [0.0, 10.75, 30.16], [1.82, 1.21, 28.81], [0.0, 3.97, 28.79], [1.82, 3.96, 28.76], [0.0, 10.92, 27.58], [0.0, 2.64, 27.35], [1.82, 3.95, 26.14], [0.0, 1.1, 26.19], [1.82, 1.49, 25.96], [0.0, 10.67, 25.0]], "largest_force_eV_per_A": 0.014}, "notes_on_the_results": {"warnings": ["LaAlO₃'s bare levels, and so the dipole, are those of its partly filled plane, and may be far from a real surface's. So may the line-up, where the crystals hardly bond."]}, "run_times": ["structure search with the learned potential PET-MAD and D3 (112 atoms): 283 s on 16 vCPUs (AMD EPYC).", "r²SCAN+rVV10 potentials and edges of a bulk crystal in our DFT code, 2 runs (2 to 5 atoms): 4 to 6 s each on 16 vCPUs (AMD EPYC, Intel Xeon).", "HSE06 band edges of a bulk crystal in our DFT code, 2 runs (2 to 5 atoms): 5 to 6 s each on 16 vCPUs (AMD EPYC, Intel Xeon).", "r²SCAN+rVV10 relaxation of a slab in our DFT code, 3 runs (42 to 112 atoms): 99 to 498 s each on 16 vCPUs (Intel Xeon).", "r²SCAN+rVV10 single point of a slab in our DFT code, 3 runs (42 to 112 atoms): 11 to 99 s each on 16 vCPUs (AMD EPYC, Intel Xeon)."]}